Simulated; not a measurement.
{"series": "Local modes of P_C–C_i in 4H-SiC, by charge", "what_changes": "the charge", "about": "These values are gathered from the members' own records, and the series may have further members that aren't given here. A pair of members is compared in the methods that have both. The methods disagree on it if two put it in opposite orders, each by more than any stated margin, and it's otherwise too close to tell if one is within that margin. Signs are counted likewise. A percentage is null where the mean size is within the margin. Agreement between methods doesn't show that they're right.", "quantities": [{"quantity": "the harmonic wavenumber of the highest local vibrational mode of the defect's light atoms and their neighbours, in cm⁻¹", "methods_and_checks": ["Plane-wave PAW DFT in VASP, by finite displacements, in cells of 64 to 224 sites. Each method relaxes the defect itself, on one fixed lattice. A mode counts as local only outside the host's phonon bands, so a defect with none may still vibrate faster than one whose mode lies in a gap between them. Another method's value is for the mode that is highest in r²SCAN, though it may not be that method's own highest. It's r²SCAN's value times their ratio, which may be from a smaller cell or fewer k-points. A small v is a vacancy. For modes of heavier atoms, r²SCAN passed a check against 45 measured lines in semiconductors, with none in an oxide. It found no mode for one. Its harmonic values of the rest were 2.0% off on average and 9% at worst, and its changes between defects in one host were 8% off, with the right sign in 269 of the 270 that were over 3%. HSE06 was about 2% off, and PBEsol and RPBE 3 to 4% too low."], "members": [{"member": "-1", "note": "In r²SCAN it lies 47% above the host's phonon bands. The light atom with the largest share is C (64%), which is nearest to C at 1.45 Å and Si at 1.70 Å. The two parts aren't bonded to each other, but lie on opposite sides of one Si.", "r²SCAN": 1403.0, "HSE06": 1430.0, "PBEsol": 1398.0, "RPBE": 1391.0}, {"member": "+1", "note": "In r²SCAN it lies 56% above the host's phonon bands. The light atom with the largest share is C (51%), which is nearest to C at 1.36 Å and Si at 1.84 Å. The two parts aren't bonded to each other, but lie on opposite sides of one Si.", "r²SCAN": 1488.0, "HSE06": 1528.0, "PBEsol": 1471.0, "RPBE": 1465.0}], "agreement": {"margin": 10.0, "all methods": {"on_each_member's_sign": {"agree": 2, "disagree": 0}, "on_each_pair's_order": {"agree": 1, "disagree": 0}}, "HSE06 against r²SCAN": {"on_each_member's_sign": {"agree": 2, "disagree": 0}, "on_each_pair's_order": {"agree": 1, "disagree": 0}, "mean_difference": 33.5, "mean_absolute_difference_as_percent_of_the_mean_size": 2.3, "mean_absolute_difference_in_changes_between_members_as_percent_of_their_mean_size": 15.3}, "PBEsol against r²SCAN": {"on_each_member's_sign": {"agree": 2, "disagree": 0}, "on_each_pair's_order": {"agree": 1, "disagree": 0}, "mean_difference": -11.0, "mean_absolute_difference_as_percent_of_the_mean_size": 0.8, "mean_absolute_difference_in_changes_between_members_as_percent_of_their_mean_size": 14.1}, "RPBE against r²SCAN": {"on_each_member's_sign": {"agree": 2, "disagree": 0}, "on_each_pair's_order": {"agree": 1, "disagree": 0}, "mean_difference": -17.5, "mean_absolute_difference_as_percent_of_the_mean_size": 1.2, "mean_absolute_difference_in_changes_between_members_as_percent_of_their_mean_size": 12.9}}}]}